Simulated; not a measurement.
{"series": "Wet etching by ClO⁻, as an oxidant, with 3 further water molecules: Si(SiH₃)–SiH₃, with H or OH on the centre", "what_changes": "the number of OH groups on the centre", "about": "These values are gathered from the members' own records, and the series may have further members that aren't given here. A pair of members is compared in the methods that have both. The methods disagree on it if two put it in opposite orders, each by more than any stated margin, and it's otherwise too close to tell if one is within that margin. Signs are counted likewise. A percentage is null where the mean size is within the margin. Agreement between methods doesn't show that they're right.", "quantities": [{"quantity": "the free-energy barrier at 25 °C, in kJ/mol, as the largest rise from the separate reactants, their complex or an intermediate", "methods_and_checks": ["Each cluster is a free molecule, whose name gives the bond that breaks after a dash, or as atoms 1 and 2 of its SMILES, and one step's rate isn't a film's etch rate. The functionals' values are def2-TZVPD single points by PySCF 2.15.1, in SMD water unless another continuum is named, on B3LYP-D4's structures, which a learned potential proposed, and with B3LYP-D4's vibrations. Any CCSD(T) is Psi4 1.11's DLPNO, with MP2's correction to the basis limit and ωB97M-V's solvation. The separate reactants are the cluster alone, and the etchant with its waters, each at 1 mol/L but for water, which is pure. Every method's barrier is along the path whose top is the lowest found by ωB97M-V, though it may start from a minimum beside that path, and every method's highest free energy is on that same path, which needn't be the lowest by the other methods. These calculations missed their check against measurements. ωB97M-V's barriers are 13 kJ/mol (17%) off on average for molecules in water, and order 49 of 53 clearly different pairs rightly, but its differences are about as far off as the measured ones are large. Against films' etch rates it's 27 kJ/mol (30%) off for Si, Ge and their compounds, and 44 (54%) too low for metals' oxides. It orders only 24 of 35 clear pairs of films rightly, and wrongly makes nitride faster than silica in dilute HF, and Ge slower than Si in H₂O₂.", "The products' complex is the lowest oxidised form that was found, which may lie further steps beyond the last saddle.", "The search sought only the transfer of the oxidant's O, and not of its Cl, which may be much faster."], "members": [{"member": "SiH₂(SiH₃)–SiH₃", "note": "Oxidation in several steps.", "ωB97M-V": 60.1, "PBE0-D3(BJ)": 55.3, "LC-ωPBE-D3(BJ)": 81.4, "CCSD(T)": 63.4, "ωB97M-V in C-PCM": 59.1}, {"member": "SiH(SiH₃)(OH)–SiH₃", "note": "Oxidation in one step.", "ωB97M-V": 37.2, "PBE0-D3(BJ)": 42.8, "r²SCAN-D4": 36.0, "LC-ωPBE-D3(BJ)": 45.3, "CCSD(T)": 42.7, "ωB97M-V in C-PCM": 35.8}, {"member": "Si(SiH₃)(OH)₂–SiH₃", "note": "Oxidation in one step.", "ωB97M-V": 39.6, "LC-ωPBE-D3(BJ)": 48.2, "CCSD(T)": 44.5, "ωB97M-V in C-PCM": 37.3}]}, {"quantity": "the path's highest free energy above the separate reactants at 25 °C, in kJ/mol", "methods_and_checks": ["Each cluster is a free molecule, whose name gives the bond that breaks after a dash, or as atoms 1 and 2 of its SMILES, and one step's rate isn't a film's etch rate. The functionals' values are def2-TZVPD single points by PySCF 2.15.1, in SMD water unless another continuum is named, on B3LYP-D4's structures, which a learned potential proposed, and with B3LYP-D4's vibrations. Any CCSD(T) is Psi4 1.11's DLPNO, with MP2's correction to the basis limit and ωB97M-V's solvation. The separate reactants are the cluster alone, and the etchant with its waters, each at 1 mol/L but for water, which is pure. Every method's barrier is along the path whose top is the lowest found by ωB97M-V, though it may start from a minimum beside that path, and every method's highest free energy is on that same path, which needn't be the lowest by the other methods. These calculations missed their check against measurements. ωB97M-V's barriers are 13 kJ/mol (17%) off on average for molecules in water, and order 49 of 53 clearly different pairs rightly, but its differences are about as far off as the measured ones are large. Against films' etch rates it's 27 kJ/mol (30%) off for Si, Ge and their compounds, and 44 (54%) too low for metals' oxides. It orders only 24 of 35 clear pairs of films rightly, and wrongly makes nitride faster than silica in dilute HF, and Ge slower than Si in H₂O₂.", "The products' complex is the lowest oxidised form that was found, which may lie further steps beyond the last saddle.", "The search sought only the transfer of the oxidant's O, and not of its Cl, which may be much faster."], "members": [{"member": "SiH₂(SiH₃)–SiH₃", "ωB97M-V": 60.1, "PBE0-D3(BJ)": 55.3, "LC-ωPBE-D3(BJ)": 81.4, "CCSD(T)": 63.4, "ωB97M-V in C-PCM": 59.1}, {"member": "SiH(SiH₃)(OH)–SiH₃", "ωB97M-V": 37.2, "PBE0-D3(BJ)": 42.8, "r²SCAN-D4": 36.0, "LC-ωPBE-D3(BJ)": 45.3, "CCSD(T)": 42.7, "ωB97M-V in C-PCM": 35.8}, {"member": "Si(SiH₃)(OH)₂–SiH₃", "ωB97M-V": 39.6, "LC-ωPBE-D3(BJ)": 48.2, "CCSD(T)": 44.5, "ωB97M-V in C-PCM": 37.3}]}]}